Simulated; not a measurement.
{"formula": "K2RaBr6", "space_group": "P-1", "property": "effective masses", "method": {"name": "r²SCAN+rVV10 without spin–orbit coupling or phonons, as the bare bands' conductivity masses, averaged over each edge's carriers at 300 K", "program": "The DFT code and BoltzTraP2 26.3.1"}, "notes": ["A carrier's mass is the harmonic mean over directions.", "The distance to the next band is the least at one k-point, among the states within 0.1 eV of the edge.", "Spin–orbit coupling on its heavy atoms can change the masses markedly.", "Coordinates of k are in the reciprocal axes of the conventional cell.", "The remaining notes are on the crystal's structure and ground state.", "Nearly all the compounds of Ra from which the hull is built are copies of like elements' compounds, so a missing competing phase is likelier than usual.", "The gap of a halide in r²SCAN+rVV10 is typically 25 to 35% too narrow, by our tests."], "caution": "Some of these results are doubtful; see the notes after them.", "structure": {"cell": {"a": 4.745, "b": 8.093, "c": 8.912, "alpha": 69.95, "beta": 82.84, "gamma": 75.86}, "sites": [["K", "2i", 0.2306, 0.6101, 0.7108], ["Ra", "1a", 0, 0, 0], ["Br", "2i", 0.1642, 0.66, 0.3269], ["Br", "2i", 0.304, 0.1009, 0.5504], ["Br", "2i", 0.358, 0.2631, 0.0716]], "relaxed_in": "r²SCAN+rVV10", "starting_structure": "a guess, made by putting other elements into another crystal's structure, with its cell estimated from like compounds, by learned potentials and a fit to DFT's volumes"}, "values": {"electron_mass_mₑ": 5.7, "electron_masses_by_direction_mₑ": {"at 19° from [1−10]": 2.3, "at 12° from [110]": 14, "at 5° from the normal to the ab plane": 44}, "electron_density_of_states_mass_mₑ": 7.8, "effective_density_of_conduction_states_at_300_K_per_cm3": 5.4e+20, "conduction_bottom_at": "zone-boundary point k = (0, 0.5, 0)", "distance_to_the_next_conduction_band_eV": 2.39, "hole_mass_mₑ": 4.2, "hole_masses_by_direction_mₑ": {"at 3° from a": 1.6, "at 18° from b": 14, "at 14° from the normal to the ab plane": 38}, "hole_density_of_states_mass_mₑ": 7.2, "effective_density_of_valence_states_at_300_K_per_cm3": 4.8e+20, "valence_top_at": "zone-boundary point k = (0.5, 0, 0)", "distance_to_the_next_valence_band_eV": 0.09}, "ground_state": {"method": "r²SCAN+rVV10", "program": "dft", "energy_above_hull_meV_per_atom": 48, "magnetic_order": "none"}, "notes_on_the_results": {"notes": ["HSE06 puts the valence top at zone-boundary point k = (0, 0.5, 0), so the holes' masses may differ from these."], "on_the_method": {"known_error": "We have no test on bands as narrow as its electrons' and holes', whose masses depend strongly on the functional, and whose real carriers often hop as small polarons."}}, "run_times": {"this_property": ["r²SCAN+rVV10 single point with band energies, 5 runs (9 atoms, 36 k-points): from 14 s (bands at 91 k-points) to 34 s (bands at 320 k-points) on 16 vCPUs (Intel Xeon), summing to 2.2 min.", "r²SCAN+rVV10 single point with band energies (9 atoms, 36 k-points, bands at 1 k-point): 35 s on 4 vCPUs (Intel Xeon).", "BoltzTraP2, band interpolation and Boltzmann transport (9 atoms, 4 bands, 550 irreducible k-points): 7 s on 4 vCPUs (AMD EPYC).", "Together these used 39 vCPU-minutes."]}}